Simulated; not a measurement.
{"series": "Diffusion of As as an interstitial, or on a site beside an interstitial Si atom, at charge 0, along grain boundaries of Si (diamond)", "what_changes": "the boundary", "about": "These values are gathered from the members' own records, and the series may have further members that aren't given here. A pair of members is compared in the methods that have both. The methods disagree on it if two put it in opposite orders, each by more than any stated margin, and it's otherwise too close to tell if one is within that margin. Signs are counted likewise. A percentage is null where the mean size is within the margin. Agreement between methods doesn't show that they're right.", "quantities": [{"quantity": "migration barrier in the easiest direction, in eV", "methods_and_checks": ["r²SCAN forms and saddles in the DFT code, from a learned potential's search, with the other methods as single points on those structures, scaled to their own lattices. They're at 0 K, with one defect in a small periodic cell. Each migration barrier counts from the lowest state in its own cell, so a boundary that binds the mover can have a higher one than the crystal and still carry more. A migration barrier leaves out the cost of forming the defect. A charged cell has no correction for its images. DD-PBE0 is a dielectric-dependent hybrid, whose share of exact exchange, 0.085, is one over r²SCAN's electronic permittivity of the host. Too few measurements could be compared to pass or fail our migration barriers in semiconductors. The mean error of r²SCAN was 1.39 eV for 5 activation energies of guests in polycrystalline Si, two of them of one guest (51% of their size, with 4 of ours too low). A dopant's measured one includes the cost of forming the defect that carries it, which a migration barrier doesn't. Counted instead from the dopant on its site, as we did only afterwards, As's two values are 30 and 33% too low."], "members": [{"member": "Σ3 (111)[1-10] symmetric tilt boundary", "note": "For As as an interstitial, or on a site beside an interstitial Si atom, at the boundary: in r²SCAN, HSE06, DD-PBE0 and PBEsol, its highest point along [1-10] has a filled level above the crystal's conduction edge, so the defect's own charge there may not be the cell's. For As as an interstitial, or on a site beside an interstitial Si atom, at the boundary: in DD-PBE0, the program doubts its electronic state at its highest point along [1-10].", "r²SCAN": 0.83, "HSE06": 1.07, "DD-PBE0": 0.89, "PBEsol": 0.6}, {"member": "Σ9 (221)[1-10] symmetric tilt boundary", "r²SCAN": 0.32, "HSE06": 0.36, "DD-PBE0": 0.26, "PBEsol": 0.09}, {"member": "Σ19 (331)[1-10] symmetric tilt boundary", "r²SCAN": 0.69, "HSE06": 0.73, "DD-PBE0": 0.58, "PBEsol": 0.3}, {"member": "Σ5 (310)[001] symmetric tilt boundary", "r²SCAN": 0.74, "HSE06": 0.75, "DD-PBE0": 0.72, "PBEsol": 0.56}, {"member": "Σ5 (210)[001] symmetric tilt boundary", "note": "For As as an interstitial, or on a site beside an interstitial Si atom, at the boundary: in r²SCAN and PBEsol, its highest point along [001] has a filled level above the crystal's conduction edge, so the defect's own charge there may not be the cell's. For As as an interstitial, or on a site beside an interstitial Si atom, at the boundary: in DD-PBE0, the program doubts its electronic state at its highest point along [001].", "r²SCAN": 0.92, "HSE06": 0.99, "DD-PBE0": 0.82, "PBEsol": 0.48}, {"member": "Σ3 (112)[1-10] symmetric tilt boundary", "r²SCAN": 1.21, "HSE06": 1.17, "DD-PBE0": 1.1, "PBEsol": 1.02}, {"member": "Σ13 (510)[001] symmetric tilt boundary", "note": "For As as an interstitial, or on a site beside an interstitial Si atom, at the boundary: in PBEsol, its highest point along [001] has a filled level above the crystal's conduction edge, so the defect's own charge there may not be the cell's.", "r²SCAN": 1.28, "HSE06": 1.36, "DD-PBE0": 1.24, "PBEsol": 1.04}, {"member": "Σ7 (321)[-111] symmetric tilt boundary", "r²SCAN": 2.35, "HSE06": 2.37, "DD-PBE0": 2.12, "PBEsol": 1.77}, {"member": "Σ5 (001) twist boundary", "note": "For As as an interstitial, or on a site beside an interstitial Si atom, at the boundary: in PBEsol, its highest point along [310] has a filled level above the crystal's conduction edge, so the defect's own charge there may not be the cell's.", "r²SCAN": 1.97, "HSE06": 2.04, "DD-PBE0": 1.91, "PBEsol": 1.78}], "agreement": {"margin": 0.05, "all methods": {"on_each_member's_sign": {"agree": 9, "disagree": 0}, "on_each_pair's_order": {"agree": 30, "disagree": 2, "too_close_to_tell": 4}}, "HSE06 against r²SCAN": {"on_each_member's_sign": {"agree": 9, "disagree": 0}, "on_each_pair's_order": {"agree": 34, "disagree": 1, "too_close_to_tell": 1}, "mean_difference": 0.0589, "mean_absolute_difference_as_percent_of_the_mean_size": 5.9, "mean_absolute_difference_in_changes_between_members_as_percent_of_their_mean_size": 10.9}, "DD-PBE0 against r²SCAN": {"on_each_member's_sign": {"agree": 9, "disagree": 0}, "on_each_pair's_order": {"agree": 34, "disagree": 1, "too_close_to_tell": 1}, "mean_difference": -0.0744, "mean_absolute_difference_as_percent_of_the_mean_size": 7.7, "mean_absolute_difference_in_changes_between_members_as_percent_of_their_mean_size": 12.0}, "PBEsol against r²SCAN": {"on_each_member's_sign": {"agree": 9, "disagree": 0}, "on_each_pair's_order": {"agree": 30, "disagree": 2, "too_close_to_tell": 4}, "mean_difference": -0.297, "mean_absolute_difference_as_percent_of_the_mean_size": 25.9, "mean_absolute_difference_in_changes_between_members_as_percent_of_their_mean_size": 20.6}}}, {"quantity": "segregation energy of the lowest state, in eV (negative where it's bound)", "methods_and_checks": ["r²SCAN forms and saddles in the DFT code, from a learned potential's search, with the other methods as single points on those structures, scaled to their own lattices. They're at 0 K, with one defect in a small periodic cell. Each migration barrier counts from the lowest state in its own cell, so a boundary that binds the mover can have a higher one than the crystal and still carry more. A migration barrier leaves out the cost of forming the defect. A charged cell has no correction for its images. DD-PBE0 is a dielectric-dependent hybrid, whose share of exact exchange, 0.085, is one over r²SCAN's electronic permittivity of the host. Too few measurements could be compared to pass or fail our migration barriers in semiconductors. The mean error of r²SCAN was 1.39 eV for 5 activation energies of guests in polycrystalline Si, two of them of one guest (51% of their size, with 4 of ours too low). A dopant's measured one includes the cost of forming the defect that carries it, which a migration barrier doesn't. Counted instead from the dopant on its site, as we did only afterwards, As's two values are 30 and 33% too low."], "members": [{"member": "Σ3 (111)[1-10] symmetric tilt boundary", "note": "For As as an interstitial, or on a site beside an interstitial Si atom, at the boundary: in r²SCAN, HSE06, DD-PBE0 and PBEsol, its highest point along [1-10] has a filled level above the crystal's conduction edge, so the defect's own charge there may not be the cell's. For As as an interstitial, or on a site beside an interstitial Si atom, at the boundary: in DD-PBE0, the program doubts its electronic state at its highest point along [1-10].", "r²SCAN": -0.29, "HSE06": -0.32, "DD-PBE0": -0.28, "PBEsol": -0.22}, {"member": "Σ9 (221)[1-10] symmetric tilt boundary", "r²SCAN": -1.5, "HSE06": -1.5, "DD-PBE0": -1.37, "PBEsol": -1.23}, {"member": "Σ19 (331)[1-10] symmetric tilt boundary", "r²SCAN": -2.0, "HSE06": -1.98, "DD-PBE0": -1.83, "PBEsol": -1.59}, {"member": "Σ5 (310)[001] symmetric tilt boundary", "r²SCAN": -1.54, "HSE06": -1.52, "DD-PBE0": -1.42, "PBEsol": -1.31}, {"member": "Σ5 (210)[001] symmetric tilt boundary", "note": "For As as an interstitial, or on a site beside an interstitial Si atom, at the boundary: in r²SCAN and PBEsol, its highest point along [001] has a filled level above the crystal's conduction edge, so the defect's own charge there may not be the cell's. For As as an interstitial, or on a site beside an interstitial Si atom, at the boundary: in DD-PBE0, the program doubts its electronic state at its highest point along [001].", "r²SCAN": -1.77, "HSE06": -1.77, "DD-PBE0": -1.64, "PBEsol": -1.46}, {"member": "Σ3 (112)[1-10] symmetric tilt boundary", "r²SCAN": -2.21, "HSE06": -2.16, "DD-PBE0": -2.0, "PBEsol": -1.73}, {"member": "Σ13 (510)[001] symmetric tilt boundary", "note": "For As as an interstitial, or on a site beside an interstitial Si atom, at the boundary: in PBEsol, its highest point along [001] has a filled level above the crystal's conduction edge, so the defect's own charge there may not be the cell's.", "r²SCAN": -2.24, "HSE06": -2.25, "DD-PBE0": -2.09, "PBEsol": -1.89}, {"member": "Σ7 (321)[-111] symmetric tilt boundary", "r²SCAN": -3.52, "HSE06": -3.46, "DD-PBE0": -3.2, "PBEsol": -2.83}, {"member": "Σ5 (001) twist boundary", "note": "For As as an interstitial, or on a site beside an interstitial Si atom, at the boundary: in PBEsol, its highest point along [310] has a filled level above the crystal's conduction edge, so the defect's own charge there may not be the cell's.", "r²SCAN": -2.07, "HSE06": -2.12, "DD-PBE0": -1.96, "PBEsol": -1.79}], "agreement": {"margin": 0.05, "all methods": {"on_each_member's_sign": {"agree": 9, "disagree": 0}, "on_each_pair's_order": {"agree": 33, "disagree": 1, "too_close_to_tell": 2}}, "HSE06 against r²SCAN": {"on_each_member's_sign": {"agree": 9, "disagree": 0}, "on_each_pair's_order": {"agree": 33, "disagree": 0, "too_close_to_tell": 3}, "mean_difference": 0.00667, "mean_absolute_difference_as_percent_of_the_mean_size": 1.4, "mean_absolute_difference_in_changes_between_members_as_percent_of_their_mean_size": 4.5}, "DD-PBE0 against r²SCAN": {"on_each_member's_sign": {"agree": 9, "disagree": 0}, "on_each_pair's_order": {"agree": 33, "disagree": 0, "too_close_to_tell": 3}, "mean_difference": 0.15, "mean_absolute_difference_as_percent_of_the_mean_size": 7.9, "mean_absolute_difference_in_changes_between_members_as_percent_of_their_mean_size": 9.9}, "PBEsol against r²SCAN": {"on_each_member's_sign": {"agree": 9, "disagree": 0}, "on_each_pair's_order": {"agree": 33, "disagree": 1, "too_close_to_tell": 2}, "mean_difference": 0.343, "mean_absolute_difference_as_percent_of_the_mean_size": 18.0, "mean_absolute_difference_in_changes_between_members_as_percent_of_their_mean_size": 21.3}}}, {"quantity": "migration barrier in the easiest direction less the perfect crystal's, in eV", "methods_and_checks": ["r²SCAN forms and saddles in the DFT code, from a learned potential's search, with the other methods as single points on those structures, scaled to their own lattices. They're at 0 K, with one defect in a small periodic cell. Each migration barrier counts from the lowest state in its own cell, so a boundary that binds the mover can have a higher one than the crystal and still carry more. A migration barrier leaves out the cost of forming the defect. A charged cell has no correction for its images. DD-PBE0 is a dielectric-dependent hybrid, whose share of exact exchange, 0.085, is one over r²SCAN's electronic permittivity of the host. Too few measurements could be compared to pass or fail our migration barriers in semiconductors. The mean error of r²SCAN was 1.39 eV for 5 activation energies of guests in polycrystalline Si, two of them of one guest (51% of their size, with 4 of ours too low). A dopant's measured one includes the cost of forming the defect that carries it, which a migration barrier doesn't. Counted instead from the dopant on its site, as we did only afterwards, As's two values are 30 and 33% too low."], "members": [{"member": "Σ3 (111)[1-10] symmetric tilt boundary", "note": "For As as an interstitial, or on a site beside an interstitial Si atom, at the boundary: in r²SCAN, HSE06, DD-PBE0 and PBEsol, its highest point along [1-10] has a filled level above the crystal's conduction edge, so the defect's own charge there may not be the cell's. For As as an interstitial, or on a site beside an interstitial Si atom, at the boundary: in DD-PBE0, the program doubts its electronic state at its highest point along [1-10].", "r²SCAN": 0.67, "HSE06": 0.89, "DD-PBE0": 0.68, "PBEsol": 0.36}, {"member": "Σ9 (221)[1-10] symmetric tilt boundary", "r²SCAN": 0.16, "HSE06": 0.18, "DD-PBE0": 0.05, "PBEsol": -0.15}, {"member": "Σ19 (331)[1-10] symmetric tilt boundary", "r²SCAN": 0.53, "HSE06": 0.55, "DD-PBE0": 0.38, "PBEsol": 0.06}, {"member": "Σ5 (310)[001] symmetric tilt boundary", "r²SCAN": 0.58, "HSE06": 0.57, "DD-PBE0": 0.51, "PBEsol": 0.31}, {"member": "Σ5 (210)[001] symmetric tilt boundary", "note": "For As as an interstitial, or on a site beside an interstitial Si atom, at the boundary: in r²SCAN and PBEsol, its highest point along [001] has a filled level above the crystal's conduction edge, so the defect's own charge there may not be the cell's. For As as an interstitial, or on a site beside an interstitial Si atom, at the boundary: in DD-PBE0, the program doubts its electronic state at its highest point along [001].", "r²SCAN": 0.76, "HSE06": 0.81, "DD-PBE0": 0.61, "PBEsol": 0.24}, {"member": "Σ3 (112)[1-10] symmetric tilt boundary", "r²SCAN": 1.05, "HSE06": 0.99, "DD-PBE0": 0.89, "PBEsol": 0.78}, {"member": "Σ13 (510)[001] symmetric tilt boundary", "note": "For As as an interstitial, or on a site beside an interstitial Si atom, at the boundary: in PBEsol, its highest point along [001] has a filled level above the crystal's conduction edge, so the defect's own charge there may not be the cell's.", "r²SCAN": 1.12, "HSE06": 1.18, "DD-PBE0": 1.03, "PBEsol": 0.8}, {"member": "Σ7 (321)[-111] symmetric tilt boundary", "r²SCAN": 2.19, "HSE06": 2.19, "DD-PBE0": 1.91, "PBEsol": 1.53}, {"member": "Σ5 (001) twist boundary", "note": "For As as an interstitial, or on a site beside an interstitial Si atom, at the boundary: in PBEsol, its highest point along [310] has a filled level above the crystal's conduction edge, so the defect's own charge there may not be the cell's.", "r²SCAN": 1.81, "HSE06": 1.86, "DD-PBE0": 1.7, "PBEsol": 1.54}], "agreement": {"margin": 0.05, "all methods": {"on_each_member's_sign": {"agree": 8, "disagree": 1}, "on_each_pair's_order": {"agree": 30, "disagree": 2, "too_close_to_tell": 4}}, "HSE06 against r²SCAN": {"on_each_member's_sign": {"agree": 9, "disagree": 0}, "on_each_pair's_order": {"agree": 34, "disagree": 1, "too_close_to_tell": 1}, "mean_difference": 0.0389, "mean_absolute_difference_as_percent_of_the_mean_size": 5.5, "mean_absolute_difference_in_changes_between_members_as_percent_of_their_mean_size": 10.9}, "DD-PBE0 against r²SCAN": {"on_each_member's_sign": {"agree": 8, "disagree": 0, "too_close_to_tell": 1}, "on_each_pair's_order": {"agree": 34, "disagree": 1, "too_close_to_tell": 1}, "mean_difference": -0.123, "mean_absolute_difference_as_percent_of_the_mean_size": 12.7, "mean_absolute_difference_in_changes_between_members_as_percent_of_their_mean_size": 11.8}, "PBEsol against r²SCAN": {"on_each_member's_sign": {"agree": 8, "disagree": 1}, "on_each_pair's_order": {"agree": 30, "disagree": 2, "too_close_to_tell": 4}, "mean_difference": -0.378, "mean_absolute_difference_as_percent_of_the_mean_size": 38.3, "mean_absolute_difference_in_changes_between_members_as_percent_of_their_mean_size": 20.3}}}, {"quantity": "activation energy of that mover's dilute flux in the easiest direction less the perfect crystal's, in eV (with the segregation energy counted)", "methods_and_checks": ["r²SCAN forms and saddles in the DFT code, from a learned potential's search, with the other methods as single points on those structures, scaled to their own lattices. They're at 0 K, with one defect in a small periodic cell. Each migration barrier counts from the lowest state in its own cell, so a boundary that binds the mover can have a higher one than the crystal and still carry more. A migration barrier leaves out the cost of forming the defect. A charged cell has no correction for its images. DD-PBE0 is a dielectric-dependent hybrid, whose share of exact exchange, 0.085, is one over r²SCAN's electronic permittivity of the host. Too few measurements could be compared to pass or fail our migration barriers in semiconductors. The mean error of r²SCAN was 1.39 eV for 5 activation energies of guests in polycrystalline Si, two of them of one guest (51% of their size, with 4 of ours too low). A dopant's measured one includes the cost of forming the defect that carries it, which a migration barrier doesn't. Counted instead from the dopant on its site, as we did only afterwards, As's two values are 30 and 33% too low."], "members": [{"member": "Σ3 (111)[1-10] symmetric tilt boundary", "note": "For As as an interstitial, or on a site beside an interstitial Si atom, at the boundary: in r²SCAN, HSE06, DD-PBE0 and PBEsol, its highest point along [1-10] has a filled level above the crystal's conduction edge, so the defect's own charge there may not be the cell's. For As as an interstitial, or on a site beside an interstitial Si atom, at the boundary: in DD-PBE0, the program doubts its electronic state at its highest point along [1-10].", "r²SCAN": 0.38, "HSE06": 0.57, "DD-PBE0": 0.4, "PBEsol": 0.14}, {"member": "Σ9 (221)[1-10] symmetric tilt boundary", "r²SCAN": -1.34, "HSE06": -1.32, "DD-PBE0": -1.32, "PBEsol": -1.38}, {"member": "Σ19 (331)[1-10] symmetric tilt boundary", "r²SCAN": -1.47, "HSE06": -1.43, "DD-PBE0": -1.45, "PBEsol": -1.53}, {"member": "Σ5 (310)[001] symmetric tilt boundary", "r²SCAN": -0.96, "HSE06": -0.95, "DD-PBE0": -0.91, "PBEsol": -0.99}, {"member": "Σ5 (210)[001] symmetric tilt boundary", "note": "For As as an interstitial, or on a site beside an interstitial Si atom, at the boundary: in r²SCAN and PBEsol, its highest point along [001] has a filled level above the crystal's conduction edge, so the defect's own charge there may not be the cell's. For As as an interstitial, or on a site beside an interstitial Si atom, at the boundary: in DD-PBE0, the program doubts its electronic state at its highest point along [001].", "r²SCAN": -1.01, "HSE06": -0.97, "DD-PBE0": -1.03, "PBEsol": -1.22}, {"member": "Σ3 (112)[1-10] symmetric tilt boundary", "r²SCAN": -1.17, "HSE06": -1.17, "DD-PBE0": -1.11, "PBEsol": -0.95}, {"member": "Σ13 (510)[001] symmetric tilt boundary", "note": "For As as an interstitial, or on a site beside an interstitial Si atom, at the boundary: in PBEsol, its highest point along [001] has a filled level above the crystal's conduction edge, so the defect's own charge there may not be the cell's.", "r²SCAN": -1.12, "HSE06": -1.08, "DD-PBE0": -1.06, "PBEsol": -1.08}, {"member": "Σ7 (321)[-111] symmetric tilt boundary", "r²SCAN": -1.33, "HSE06": -1.27, "DD-PBE0": -1.29, "PBEsol": -1.3}, {"member": "Σ5 (001) twist boundary", "note": "For As as an interstitial, or on a site beside an interstitial Si atom, at the boundary: in PBEsol, its highest point along [310] has a filled level above the crystal's conduction edge, so the defect's own charge there may not be the cell's.", "r²SCAN": -0.27, "HSE06": -0.26, "DD-PBE0": -0.26, "PBEsol": -0.25}], "agreement": {"margin": 0.05, "all methods": {"on_each_member's_sign": {"agree": 9, "disagree": 0}, "on_each_pair's_order": {"agree": 30, "disagree": 3, "too_close_to_tell": 3}}, "HSE06 against r²SCAN": {"on_each_member's_sign": {"agree": 9, "disagree": 0}, "on_each_pair's_order": {"agree": 33, "disagree": 0, "too_close_to_tell": 3}, "mean_difference": 0.0456, "mean_absolute_difference_as_percent_of_the_mean_size": 4.5, "mean_absolute_difference_in_changes_between_members_as_percent_of_their_mean_size": 8.6}, "DD-PBE0 against r²SCAN": {"on_each_member's_sign": {"agree": 9, "disagree": 0}, "on_each_pair's_order": {"agree": 32, "disagree": 0, "too_close_to_tell": 4}, "mean_difference": 0.0289, "mean_absolute_difference_as_percent_of_the_mean_size": 3.3, "mean_absolute_difference_in_changes_between_members_as_percent_of_their_mean_size": 4.8}, "PBEsol against r²SCAN": {"on_each_member's_sign": {"agree": 9, "disagree": 0}, "on_each_pair's_order": {"agree": 30, "disagree": 2, "too_close_to_tell": 4}, "mean_difference": -0.03, "mean_absolute_difference_as_percent_of_the_mean_size": 9.8, "mean_absolute_difference_in_changes_between_members_as_percent_of_their_mean_size": 24.6}}}]}